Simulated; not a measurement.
{"series": "Selective deposition: Mo(NtBu)₂(NMe₂)₂ [bis(tert-butylimido)bis(dimethylamido)molybdenum] on a layer of each inhibitor on bare W(110)", "what_changes": "the inhibitor", "about": "These values are gathered from the members' own records, and the series may have further members that aren't given here. A pair of members is compared in the methods that have both. The methods disagree on it if two put it in opposite orders, each by more than any stated margin, and it's otherwise too close to tell if one is within that margin. Signs are counted likewise. A percentage is null where the mean size is within the margin. Agreement between methods doesn't show that they're right.", "quantities": [{"quantity": "the whole precursor's adsorption energy on the full layer, in eV", "methods_and_checks": ["Plane-wave PAW DFT on slabs in the DFT code. Learned potentials proposed the structures, r²SCAN+rVV10 converged them, and any other method is a single point on those. Energies have no zero-point terms. Each member has the fastest of its searched reactions, by transition-state theory at 250 °C and 10 Pa, so the sort can change along the series. A product can fall back until its by-product leaves, or until a further step uses it up, which is assumed to take a second. An H atom that splits off an arriving molecule on a metal is assumed not to return. The layer is one packing in a small periodic cell, on an ideal slab, and a missing molecule repeats in every cell. A real layer has a range of gaps, and boundaries and dirt, and can spread aside to make room. A co-reactant can also change it, as by hydrolysing a silane's remaining ligands. So these numbers don't say whether a real film grows. No barrier in a layer has been checked against a measurement. Forty cases on layers were searched again, from another seed and with twice the effort. In r²SCAN+rVV10, 76 bound states moved by 0.06 eV on average (5% of the binding), and three were lower by 0.2 to 0.9 eV. 126 reactions' tops moved by 0.15 eV (13% of their mean distance from the gas's level): 12 were lower by 0.2 to 1.3 eV, and 14 higher by 0.2 to 1.0. So the fastest rate at 250 °C moved over a hundredfold on 17 of 75 faces. Both searches share their potentials and their rules for sites, and can miss the same path. These are calculated steps on ideal slabs, and no forecast of whether or where a film grows, even where the methods agree. A rule that we built on such steps called 22 of 50 published cases of selective deposition rightly (44%), where always saying “no selectivity” gets 25."], "members": [{"member": "AcOH [acetic acid]", "r²SCAN+rVV10": -0.69, "rev-vdW-DF2": -0.57, "optB88-vdW": -0.9}, {"member": "EtOH [ethanol]", "r²SCAN+rVV10": -0.81, "rev-vdW-DF2": -0.71, "optB88-vdW": -1.07}, {"member": "Hacac [acetylacetone (enol)]", "r²SCAN+rVV10": -0.9, "rev-vdW-DF2": -0.73, "optB88-vdW": -1.08}, {"member": "Si(nPr)(OMe)₃ [trimethoxy(propyl)silane]", "r²SCAN+rVV10": -0.9, "rev-vdW-DF2": -0.76, "optB88-vdW": -1.17}, {"member": "SiMe₂(NMe₂)₂ [bis(dimethylamino)dimethylsilane]", "r²SCAN+rVV10": -0.78, "rev-vdW-DF2": -0.65, "optB88-vdW": -0.98}, {"member": "SiMe₃(NMe₂) [(dimethylamino)trimethylsilane]", "r²SCAN+rVV10": -0.7, "rev-vdW-DF2": -0.6, "optB88-vdW": -0.96}, {"member": "aniline", "r²SCAN+rVV10": -1.08, "rev-vdW-DF2": -0.91, "optB88-vdW": -1.28}, {"member": "butanal", "r²SCAN+rVV10": -0.73, "rev-vdW-DF2": -0.56, "optB88-vdW": -0.98}, {"member": "hexyne [3-hexyne]", "r²SCAN+rVV10": -0.86, "rev-vdW-DF2": -0.72, "optB88-vdW": -1.08}, {"member": "pyridine", "r²SCAN+rVV10": -0.74, "rev-vdW-DF2": -0.62, "optB88-vdW": -0.97}]}, {"quantity": "the energy of the fastest reaction's top on the full layer, from the reactants, in eV", "methods_and_checks": ["Plane-wave PAW DFT on slabs in the DFT code. Learned potentials proposed the structures, r²SCAN+rVV10 converged them, and any other method is a single point on those. Energies have no zero-point terms. Each member has the fastest of its searched reactions, by transition-state theory at 250 °C and 10 Pa, so the sort can change along the series. A product can fall back until its by-product leaves, or until a further step uses it up, which is assumed to take a second. An H atom that splits off an arriving molecule on a metal is assumed not to return. The layer is one packing in a small periodic cell, on an ideal slab, and a missing molecule repeats in every cell. A real layer has a range of gaps, and boundaries and dirt, and can spread aside to make room. A co-reactant can also change it, as by hydrolysing a silane's remaining ligands. So these numbers don't say whether a real film grows. No barrier in a layer has been checked against a measurement. Forty cases on layers were searched again, from another seed and with twice the effort. In r²SCAN+rVV10, 76 bound states moved by 0.06 eV on average (5% of the binding), and three were lower by 0.2 to 0.9 eV. 126 reactions' tops moved by 0.15 eV (13% of their mean distance from the gas's level): 12 were lower by 0.2 to 1.3 eV, and 14 higher by 0.2 to 1.0. So the fastest rate at 250 °C moved over a hundredfold on 17 of 75 faces. Both searches share their potentials and their rules for sites, and can miss the same path. These are calculated steps on ideal slabs, and no forecast of whether or where a film grows, even where the methods agree. A rule that we built on such steps called 22 of 50 published cases of selective deposition rightly (44%), where always saying “no selectivity” gets 25."], "members": [{"member": "AcOH [acetic acid]", "note": "[C₂H₃O₂]* + Mo(NtBu)₂(NMe₂)₂ → NMe₂* + [C₂H₃O₂]Mo(NtBu)₂(NMe₂)*, where the inhibitor's group is in square brackets. Its top is a constrained structure, and no saddle.", "r²SCAN+rVV10": 6.6, "rev-vdW-DF2": 6.84, "optB88-vdW": 6.27}, {"member": "EtOH [ethanol]", "note": "[C₂H₅O]* + Mo(NtBu)₂(NMe₂)₂ → NMe₂* + [C₂H₅O]Mo(NtBu)₂(NMe₂), where the inhibitor's group is in square brackets. Its top is a constrained structure, and no saddle. ", "r²SCAN+rVV10": 1.99, "rev-vdW-DF2": 2.19, "optB88-vdW": 1.84}, {"member": "Hacac [acetylacetone (enol)]", "note": "[C₅H₇O₂]* + Mo(NtBu)₂(NMe₂)₂ → NMe₂* + [C₅H₇O₂]Mo(NtBu)₂(NMe₂)*, where the inhibitor's group is in square brackets.", "r²SCAN+rVV10": 3.06, "rev-vdW-DF2": 3.27, "optB88-vdW": 2.85}, {"member": "Si(nPr)(OMe)₃ [trimethoxy(propyl)silane]", "note": "[CH₂O]* + Mo(NtBu)₂(NMe₂)₂ → NMe₂* + [CH₂O]Mo(NtBu)₂(NMe₂)*, where the inhibitor's group is in square brackets.", "r²SCAN+rVV10": 1.6, "rev-vdW-DF2": 2.0, "optB88-vdW": 1.43}, {"member": "SiMe₂(NMe₂)₂ [bis(dimethylamino)dimethylsilane]", "note": "Mo(NtBu)₂(NMe₂)₂ → Mo(NtBu)₂(NMe₂)* + NMe₂*. Its product has a MoC₁₀H₂₄N₃ with no bond to the face or the layer. Whether that would stay wasn't calculated. Somewhere on its path inhibitors have moved across the face, with no barrier calculated for that.", "r²SCAN+rVV10": 2.42, "rev-vdW-DF2": 2.82, "optB88-vdW": 2.57}, {"member": "SiMe₃(NMe₂) [(dimethylamino)trimethylsilane]", "note": "[C₅H₁₄NSi]* + Mo(NtBu)₂(NMe₂)₂ → NMe₂* + [C₅H₁₄NSi]Mo(NtBu)₂(NMe₂)*, where the inhibitor's group is in square brackets. ", "rev-vdW-DF2": 1.74, "optB88-vdW": 1.31}, {"member": "aniline", "note": "[C₆H₅N]H* + Mo(NtBu)₂(NMe₂)₂ → [C₆H₅N]Mo(NtBu)₂(NMe₂)* + HNMe₂, where the inhibitor's group is in square brackets. Its top is a constrained structure, and no saddle.", "r²SCAN+rVV10": 0.25, "rev-vdW-DF2": 0.5, "optB88-vdW": 0.14}, {"member": "butanal", "note": "[C₄H₇O]* + Mo(NtBu)₂(NMe₂)₂ → NMe₂* + [C₄H₇O]Mo(NtBu)₂(NMe₂)*, where the inhibitor's group is in square brackets.", "r²SCAN+rVV10": 2.85, "rev-vdW-DF2": 3.35, "optB88-vdW": 3.03}, {"member": "hexyne [3-hexyne]", "note": "Mo(NtBu)₂(NMe₂)₂ → Mo(NtBu)₂(NMe₂)* + NMe₂*. Its product has a MoC₁₀H₂₄N₃ with no bond to the face or the layer. Whether that would stay wasn't calculated.", "r²SCAN+rVV10": 3.25, "rev-vdW-DF2": 3.4, "optB88-vdW": 3.13}, {"member": "pyridine", "note": "[C₅H₄N]* + Mo(NtBu)₂(NMe₂)₂ → NMe₂* + [C₅H₄N]Mo(NtBu)₂(NMe₂)*, where the inhibitor's group is in square brackets. Its top is a constrained structure, and no saddle.", "r²SCAN+rVV10": 4.43, "rev-vdW-DF2": 5.02, "optB88-vdW": 5.06}]}, {"quantity": "the whole precursor's adsorption energy on the layer with one molecule missing, in eV", "methods_and_checks": ["Plane-wave PAW DFT on slabs in the DFT code. Learned potentials proposed the structures, r²SCAN+rVV10 converged them, and any other method is a single point on those. Energies have no zero-point terms. Each member has the fastest of its searched reactions, by transition-state theory at 250 °C and 10 Pa, so the sort can change along the series. A product can fall back until its by-product leaves, or until a further step uses it up, which is assumed to take a second. An H atom that splits off an arriving molecule on a metal is assumed not to return. The layer is one packing in a small periodic cell, on an ideal slab, and a missing molecule repeats in every cell. A real layer has a range of gaps, and boundaries and dirt, and can spread aside to make room. A co-reactant can also change it, as by hydrolysing a silane's remaining ligands. So these numbers don't say whether a real film grows. No barrier in a layer has been checked against a measurement. Forty cases on layers were searched again, from another seed and with twice the effort. In r²SCAN+rVV10, 76 bound states moved by 0.06 eV on average (5% of the binding), and three were lower by 0.2 to 0.9 eV. 126 reactions' tops moved by 0.15 eV (13% of their mean distance from the gas's level): 12 were lower by 0.2 to 1.3 eV, and 14 higher by 0.2 to 1.0. So the fastest rate at 250 °C moved over a hundredfold on 17 of 75 faces. Both searches share their potentials and their rules for sites, and can miss the same path. These are calculated steps on ideal slabs, and no forecast of whether or where a film grows, even where the methods agree. A rule that we built on such steps called 22 of 50 published cases of selective deposition rightly (44%), where always saying “no selectivity” gets 25."], "members": [{"member": "AcOH [acetic acid]", "r²SCAN+rVV10": -0.61, "rev-vdW-DF2": -0.5, "optB88-vdW": -0.82}, {"member": "EtOH [ethanol]", "r²SCAN+rVV10": -0.86, "rev-vdW-DF2": -0.7, "optB88-vdW": -1.05}, {"member": "Hacac [acetylacetone (enol)]", "r²SCAN+rVV10": -0.87, "rev-vdW-DF2": -0.19, "optB88-vdW": -0.34}, {"member": "Si(nPr)(OMe)₃ [trimethoxy(propyl)silane]", "r²SCAN+rVV10": -1.95, "rev-vdW-DF2": -1.35, "optB88-vdW": -1.64}, {"member": "SiMe₂(NMe₂)₂ [bis(dimethylamino)dimethylsilane]", "r²SCAN+rVV10": -1.12, "rev-vdW-DF2": -0.92, "optB88-vdW": -1.25}, {"member": "SiMe₃(NMe₂) [(dimethylamino)trimethylsilane]", "r²SCAN+rVV10": -3.34, "rev-vdW-DF2": -2.78, "optB88-vdW": -3.05}, {"member": "aniline", "r²SCAN+rVV10": -1.25, "rev-vdW-DF2": -1.04, "optB88-vdW": -1.36}, {"member": "butanal", "r²SCAN+rVV10": -1.1, "rev-vdW-DF2": -0.88, "optB88-vdW": -1.27}, {"member": "hexyne [3-hexyne]", "r²SCAN+rVV10": -0.94, "rev-vdW-DF2": -0.78, "optB88-vdW": -1.16}, {"member": "pyridine", "r²SCAN+rVV10": -0.95, "rev-vdW-DF2": -0.8, "optB88-vdW": -1.16}]}, {"quantity": "the energy of the fastest reaction's top on the layer with one molecule missing, from the reactants, in eV", "methods_and_checks": ["Plane-wave PAW DFT on slabs in the DFT code. Learned potentials proposed the structures, r²SCAN+rVV10 converged them, and any other method is a single point on those. Energies have no zero-point terms. Each member has the fastest of its searched reactions, by transition-state theory at 250 °C and 10 Pa, so the sort can change along the series. A product can fall back until its by-product leaves, or until a further step uses it up, which is assumed to take a second. An H atom that splits off an arriving molecule on a metal is assumed not to return. The layer is one packing in a small periodic cell, on an ideal slab, and a missing molecule repeats in every cell. A real layer has a range of gaps, and boundaries and dirt, and can spread aside to make room. A co-reactant can also change it, as by hydrolysing a silane's remaining ligands. So these numbers don't say whether a real film grows. No barrier in a layer has been checked against a measurement. Forty cases on layers were searched again, from another seed and with twice the effort. In r²SCAN+rVV10, 76 bound states moved by 0.06 eV on average (5% of the binding), and three were lower by 0.2 to 0.9 eV. 126 reactions' tops moved by 0.15 eV (13% of their mean distance from the gas's level): 12 were lower by 0.2 to 1.3 eV, and 14 higher by 0.2 to 1.0. So the fastest rate at 250 °C moved over a hundredfold on 17 of 75 faces. Both searches share their potentials and their rules for sites, and can miss the same path. These are calculated steps on ideal slabs, and no forecast of whether or where a film grows, even where the methods agree. A rule that we built on such steps called 22 of 50 published cases of selective deposition rightly (44%), where always saying “no selectivity” gets 25."], "members": [{"member": "AcOH [acetic acid]", "note": "Mo(NtBu)₂(NMe₂)₂ → Mo(NtBu)₂(NMe₂)* + NMe₂*. Its top is a constrained structure, and no saddle. Somewhere on its path inhibitors have moved across the face, with no barrier calculated for that.", "r²SCAN+rVV10": 3.9, "rev-vdW-DF2": 4.34, "optB88-vdW": 4.0}, {"member": "EtOH [ethanol]", "note": "Mo(NtBu)₂(NMe₂)₂ → Mo(NtBu)₂(NMe₂)* + NMe₂*. Its product has a MoC₁₀H₂₄N₃ with no bond to the face or the layer. Whether that would stay wasn't calculated. The single point of the reaction's top lies 0.05 eV below the run that made its structure, so the two are probably in different electronic states.", "r²SCAN+rVV10": 2.05, "rev-vdW-DF2": 2.42, "optB88-vdW": 2.06}, {"member": "Hacac [acetylacetone (enol)]", "note": "Mo(NtBu)₂(NMe₂)₂ → Mo(NtBu)₂(NMe₂)* + NMe₂*. Its product has a MoC₁₀H₂₄N₃ with no bond to the face or the layer. Whether that would stay wasn't calculated. The single point of the reaction's top lies 0.23 eV below the run that made its structure, so the two are probably in different electronic states.", "rev-vdW-DF2": 0.49, "optB88-vdW": 0.24}, {"member": "Si(nPr)(OMe)₃ [trimethoxy(propyl)silane]", "note": "[CH₂O]* + Mo(NtBu)₂(NMe₂)₂ → NMe₂* + [CH₂O]Mo(NtBu)₂(NMe₂)*, where the inhibitor's group is in square brackets.", "r²SCAN+rVV10": -0.61, "rev-vdW-DF2": -0.28, "optB88-vdW": -0.7}, {"member": "SiMe₂(NMe₂)₂ [bis(dimethylamino)dimethylsilane]", "note": "Mo(NtBu)₂(NMe₂)₂ → Mo(NtBu)₂(NMe₂)* + NMe₂*. Somewhere on its path inhibitors have moved across the face, with no barrier calculated for that.", "r²SCAN+rVV10": -3.47, "rev-vdW-DF2": -2.77, "optB88-vdW": -2.99}, {"member": "SiMe₃(NMe₂) [(dimethylamino)trimethylsilane]", "note": "Mo(NtBu)₂(NMe₂)₂ → Mo(NtBu)₂(NMe₂)* + NMe₂*. Somewhere on its path inhibitors have moved across the face, with no barrier calculated for that.", "r²SCAN+rVV10": -3.09, "rev-vdW-DF2": -2.46, "optB88-vdW": -2.72}, {"member": "aniline", "note": "[C₆H₅N]H* + Mo(NtBu)₂(NMe₂)₂ → [C₆H₅N]Mo(NtBu)₂(NMe₂)* + HNMe₂, where the inhibitor's group is in square brackets.", "r²SCAN+rVV10": -0.41, "rev-vdW-DF2": -0.21, "optB88-vdW": -0.5}, {"member": "butanal", "note": "[C₄H₇O]* + Mo(NtBu)₂(NMe₂)₂ → NMe₂* + [C₄H₇O]Mo(NtBu)₂(NMe₂)*, where the inhibitor's group is in square brackets. The single point of the reaction's top lies 0.12 eV below the run that made its structure, so the two are probably in different electronic states.", "r²SCAN+rVV10": 0.91, "rev-vdW-DF2": 1.25, "optB88-vdW": 0.95}, {"member": "hexyne [3-hexyne]", "note": "Mo(NtBu)₂(NMe₂)₂ → Mo(NtBu)₂(NMe₂)* + NMe₂*, where the product has changes beyond this equation (1 C–H bond parted). Its product has no bond to the surface, and may desorb. Somewhere on its path inhibitors have moved across the face, with no barrier calculated for that. Somewhere on its path other bonds changed too, or an inhibitor was pushed up.", "r²SCAN+rVV10": 3.14, "rev-vdW-DF2": 3.21, "optB88-vdW": 2.88}, {"member": "pyridine", "note": "[C₅H₄N]* + Mo(NtBu)₂(NMe₂)₂ → NMe₂* + [C₅H₄N]Mo(NtBu)₂(NMe₂)*, where the inhibitor's group is in square brackets.", "r²SCAN+rVV10": 1.55, "rev-vdW-DF2": 1.92, "optB88-vdW": 1.63}]}]}